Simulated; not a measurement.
{"material": "amorphous Si₅₇Sc₂₉Y₁₄ oxide", "family": "silicate, aluminate and oxynitride glasses", "design": {"Al": 0, "Mg": 0, "Sr": 0, "La": 0, "Y": 14, "Sc": 29, "Ta": 0, "Ti": 0, "nitrogen": 0}, "nominal_atomic_percent": {"Si": 20.47, "Sc": 10.41, "Y": 5.03, "O": 64.09}, "method": "One small cell of this glass, which a learned potential quenched from the melt. r²SCAN in the DFT code relaxed the atoms without spin, in a cell whose volume the potential had set, and HSE06 was run on the result. A gap lies between a cell's highest filled and lowest empty levels at Γ, so tail and defect states count. The formation energy is from the elements' crystals and O₂ and N₂ molecules, with no correction. The quench is many orders of magnitude faster than any real melt's, and the glass has no hydrogen or pores, so a deposited film may be denser or lighter. This composition may crystallise or unmix when it is really melted.", "check_against_measurements": "None of these values has been checked against measurements.", "atoms_in_the_cell": {"O": 50, "Sc": 8, "Si": 16, "Y": 4}, "shows_crystalline_order": false, "formation_energy_ev_per_atom": -3.242, "r2scan_gap_ev": 4.591, "hse06_gap_ev": 5.892, "relaxation": {"converged": true, "steps": 13, "energy_change_ev": -0.169, "largest_force_left_ev_per_angstrom": 0.03}, "structure_from_the_learned_potential": {"cubic_cell_side_angstrom": 10.177, "positions_angstrom": {"O": [[5.784, 4.124, 6.95], [0.422, 10.163, 1.622], [6.002, 5.542, 2.194], [1.502, 2.274, 1.785], [9.837, 8.319, 8.756], [4.22, 9.814, 6.142], [6.486, 9.523, 7.054], [9.165, 0.0, 6.735], [1.112, 2.686, 4.405], [8.847, 5.885, 1.187], [5.02, 1.403, 8.025], [0.957, 5.506, 5.878], [9.478, 3.491, 10.108], [3.521, 3.288, 3.075], [7.441, 7.548, 9.049], [9.163, 10.122, 3.905], [5.492, 5.14, 4.673], [4.628, 6.635, 9.576], [3.159, 0.158, 1.526], [8.681, 7.106, 6.666], [5.454, 0.2, 2.829], [6.463, 2.661, 2.944], [5.579, 1.86, 0.722], [3.099, 9.432, 3.883], [2.638, 6.366, 3.848], [9.363, 5.655, 8.774], [1.178, 4.588, 2.789], [2.272, 5.328, 8.986], [4.516, 8.104, 1.959], [3.312, 9.139, 8.569], [4.428, 4.016, 9.927], [0.153, 2.858, 7.714], [9.7, 6.611, 3.691], [1.638, 0.185, 5.991], [5.483, 6.855, 6.727], [3.423, 5.361, 6.216], [6.106, 1.486, 5.541], [9.721, 0.848, 9.369], [5.798, 9.346, 9.776], [7.856, 0.621, 1.664], [2.081, 1.0, 9.718], [3.201, 5.501, 1.339], [6.868, 7.446, 3.89], [8.805, 8.372, 1.839], [2.387, 7.862, 5.943], [7.835, 4.9, 4.042], [7.092, 4.608, 9.852], [7.742, 2.136, 8.542], [1.052, 7.003, 1.675], [8.814, 2.931, 5.239]], "Sc": [[4.97, 3.786, 1.808], [5.015, 8.132, 8.169], [9.992, 1.297, 5.42], [4.184, 0.41, 9.702], [6.868, 3.211, 4.961], [9.801, 4.638, 4.441], [0.879, 4.718, 7.802], [6.004, 3.227, 8.783]], "Si": [[9.134, 9.938, 2.29], [9.648, 6.974, 2.141], [6.599, 5.888, 3.681], [5.062, 5.402, 6.244], [2.818, 9.391, 5.464], [2.057, 5.945, 2.398], [2.337, 6.304, 5.443], [3.588, 5.424, 9.89], [9.33, 2.342, 8.907], [1.934, 3.106, 3.096], [8.817, 7.167, 8.253], [5.445, 0.581, 6.66], [8.634, 4.889, 10.096], [1.698, 0.849, 1.098], [6.381, 1.298, 2.051], [4.095, 9.477, 2.605]], "Y": [[8.014, 8.655, 5.381], [1.116, 9.838, 8.173], [6.213, 7.376, 0.875], [7.877, 9.926, 8.778]]}}, "structure_relaxed_by_dft": {"cubic_cell_side_angstrom": 10.177, "positions_angstrom": {"O": [[5.797, 4.164, 6.989], [0.419, 0.057, 1.682], [5.982, 5.473, 2.162], [1.583, 2.325, 1.7], [9.805, 8.328, 8.754], [4.173, 9.987, 6.039], [6.407, 9.505, 7.094], [9.079, 0.004, 6.727], [1.006, 2.692, 4.307], [8.854, 5.903, 1.188], [5.044, 1.414, 8.046], [1.007, 5.513, 5.899], [9.5, 3.518, 10.121], [3.512, 3.286, 3.128], [7.403, 7.567, 9.059], [9.104, 10.099, 3.933], [5.608, 5.107, 4.687], [4.643, 6.596, 9.608], [3.168, 0.167, 1.514], [8.631, 7.132, 6.673], [5.451, 0.122, 2.813], [6.436, 2.6, 2.967], [5.583, 1.836, 0.736], [3.01, 9.453, 3.856], [2.641, 6.407, 3.842], [9.347, 5.677, 8.766], [1.186, 4.618, 2.772], [2.304, 5.32, 8.971], [4.414, 8.053, 2.02], [3.383, 9.144, 8.501], [4.416, 3.978, 9.965], [0.172, 2.908, 7.742], [9.735, 6.578, 3.693], [1.564, 0.168, 6.0], [5.58, 6.904, 6.671], [3.498, 5.422, 6.183], [6.21, 1.475, 5.599], [9.733, 0.867, 9.347], [5.766, 9.317, 9.843], [7.847, 0.589, 1.679], [2.071, 0.929, 9.705], [3.2, 5.495, 1.35], [6.91, 7.383, 3.752], [8.853, 8.373, 1.848], [2.427, 7.891, 5.948], [7.891, 4.799, 3.893], [7.099, 4.622, 9.841], [7.764, 2.174, 8.561], [1.063, 7.018, 1.655], [8.815, 2.961, 5.329]], "Sc": [[4.958, 3.714, 1.834], [5.084, 8.078, 8.224], [9.921, 1.26, 5.42], [4.167, 0.394, 9.659], [6.89, 3.206, 4.973], [9.831, 4.588, 4.41], [0.872, 4.756, 7.821], [6.019, 3.239, 8.795]], "Si": [[9.13, 9.932, 2.321], [9.67, 6.969, 2.155], [6.657, 5.814, 3.61], [5.137, 5.446, 6.232], [2.784, 9.439, 5.45], [2.067, 5.978, 2.396], [2.373, 6.334, 5.442], [3.6, 5.394, 9.918], [9.349, 2.371, 8.925], [1.923, 3.128, 3.058], [8.769, 7.184, 8.262], [5.434, 0.605, 6.667], [8.634, 4.898, 10.103], [1.709, 0.856, 1.095], [6.362, 1.254, 2.059], [4.044, 9.464, 2.608]], "Y": [[7.864, 8.638, 5.413], [1.112, 9.794, 8.166], [6.161, 7.411, 0.961], [7.867, 9.96, 8.785]]}}, "run_times": ["a learned potential's quench at 7 K/ps in LAMMPS, 4 melts to a run, 4 runs (401 atoms): 3,347 to 4,188 s each on 4 vCPUs (AMD EPYC).", "a learned potential's quench of 6 small cells in LAMMPS (78 atoms): 193 s on 4 vCPUs (AMD EPYC).", "r²SCAN relaxation, 6 runs (78 atoms): 24 to 116 s each on 16 vCPUs (Intel Xeon).", "r²SCAN single point, 6 runs (78 atoms): 5 to 14 s each on 16 vCPUs (AMD EPYC, Intel Xeon).", "HSE06 single point, 6 runs (78 atoms): 18 to 36 s each on 16 vCPUs (Intel Xeon)."]}